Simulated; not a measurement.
{"series": "Paramagnetic pairs with B on a site of Mg in rock-salt MgO, at the charge 0", "what_changes": "its partner (a small v is a vacancy)", "about": "These values are gathered from the members' own records, and the series may have further members that aren't given here. A pair of members is compared in the methods that have both. The methods disagree on it if two put it in opposite orders, each by more than any stated margin, and it's otherwise too close to tell if one is within that margin. Signs are counted likewise. A percentage is null where the mean size is within the margin. Agreement between methods doesn't show that they're right.", "quantities": [{"quantity": "the principal hyperfine coupling of ²⁵Mg, for the shell and along the axis where it's largest in HSE06, in MHz", "methods_and_checks": ["These are calculated by DFT in VASP, in HSE06, a dielectric-dependent PBE0, r²SCAN and PBEsol, all at HSE06's static structure, with no spin–orbit coupling. Even in the hybrids, a small isotropic part can be off by tens of per cent or more for that reason, as each record's tests on radicals show. Each cell has one k-point. For the same spin density a coupling goes as 1/S. Against measured couplings, HSE06's median error in size was 7% for nuclei other than transition-metal guests' own, which passed our check, and 39% for those, which missed it: d³ and d⁵ ions were too small, and the d⁷ and d⁸ ions of Co, Ni and Cu too large."], "members": [{"member": "Ti_Mg, S = 3/2", "note": "another state is close; the PAW file's error in its metal's a is large", "HSE06": -1.48, "DD-PBE0": -1.28, "r²SCAN": -1.5, "PBEsol": -2.36}, {"member": "v_Mg, S = 1/2", "HSE06": 6.78, "DD-PBE0": 6.36, "r²SCAN": 5.03, "PBEsol": 3.21}, {"member": "v_O, S = 1/2", "HSE06": -28.9, "DD-PBE0": -28.3, "r²SCAN": -30.8, "PBEsol": -29.5}], "agreement": {"margin": 1.0, "all methods": {"on_each_member's_sign": {"agree": 3, "disagree": 0}, "on_each_pair's_order": {"agree": 3, "disagree": 0}}, "DD-PBE0 against HSE06": {"on_each_member's_sign": {"agree": 3, "disagree": 0}, "on_each_pair's_order": {"agree": 3, "disagree": 0}, "mean_difference": 0.127, "mean_absolute_difference_as_percent_of_the_mean_size": 3.3, "mean_absolute_difference_in_changes_between_members_as_percent_of_their_mean_size": 2.9}, "r²SCAN against HSE06": {"on_each_member's_sign": {"agree": 3, "disagree": 0}, "on_each_pair's_order": {"agree": 3, "disagree": 0}, "mean_difference": -1.22, "mean_absolute_difference_as_percent_of_the_mean_size": 9.9, "mean_absolute_difference_in_changes_between_members_as_percent_of_their_mean_size": 5.3}, "PBEsol against HSE06": {"on_each_member's_sign": {"agree": 3, "disagree": 0}, "on_each_pair's_order": {"agree": 3, "disagree": 0}, "mean_difference": -1.68, "mean_absolute_difference_as_percent_of_the_mean_size": 13.6, "mean_absolute_difference_in_changes_between_members_as_percent_of_their_mean_size": 8.3}}}, {"quantity": "the principal hyperfine coupling of ¹⁷O, for the shell and along the axis where it's largest in HSE06, in MHz", "methods_and_checks": ["These are calculated by DFT in VASP, in HSE06, a dielectric-dependent PBE0, r²SCAN and PBEsol, all at HSE06's static structure, with no spin–orbit coupling. Even in the hybrids, a small isotropic part can be off by tens of per cent or more for that reason, as each record's tests on radicals show. Each cell has one k-point. For the same spin density a coupling goes as 1/S. Against measured couplings, HSE06's median error in size was 7% for nuclei other than transition-metal guests' own, which passed our check, and 39% for those, which missed it: d³ and d⁵ ions were too small, and the d⁷ and d⁸ ions of Co, Ni and Cu too large."], "members": [{"member": "Ti_Mg, S = 3/2", "note": "another state is close; the PAW file's error in its metal's a is large", "HSE06": -26.2, "DD-PBE0": -25.3, "r²SCAN": -31.3, "PBEsol": -30.0}, {"member": "v_Mg, S = 1/2", "HSE06": -275.0, "DD-PBE0": -301.0, "r²SCAN": -242.0, "PBEsol": -146.0}, {"member": "v_O, S = 1/2", "HSE06": -36.3, "DD-PBE0": -36.9, "r²SCAN": -38.4, "PBEsol": -35.7}], "agreement": {"margin": 1.0, "all methods": {"on_each_member's_sign": {"agree": 3, "disagree": 0}, "on_each_pair's_order": {"agree": 3, "disagree": 0}}, "DD-PBE0 against HSE06": {"on_each_member's_sign": {"agree": 3, "disagree": 0}, "on_each_pair's_order": {"agree": 3, "disagree": 0}, "mean_difference": -8.57, "mean_absolute_difference_as_percent_of_the_mean_size": 8.1, "mean_absolute_difference_in_changes_between_members_as_percent_of_their_mean_size": 10.8}, "r²SCAN against HSE06": {"on_each_member's_sign": {"agree": 3, "disagree": 0}, "on_each_pair's_order": {"agree": 3, "disagree": 0}, "mean_difference": 8.6, "mean_absolute_difference_as_percent_of_the_mean_size": 11.9, "mean_absolute_difference_in_changes_between_members_as_percent_of_their_mean_size": 15.3}, "PBEsol against HSE06": {"on_each_member's_sign": {"agree": 3, "disagree": 0}, "on_each_pair's_order": {"agree": 3, "disagree": 0}, "mean_difference": 41.9, "mean_absolute_difference_as_percent_of_the_mean_size": 39.5, "mean_absolute_difference_in_changes_between_members_as_percent_of_their_mean_size": 53.4}}}]}